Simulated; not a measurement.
{"formula": "FrGdS2", "space_group": "R-3m", "property": "effective masses", "method": {"name": "r²SCAN+rVV10 without spin–orbit coupling or phonons, as the bare bands' conductivity masses, averaged over each edge's carriers at 300 K", "program": "The DFT code and BoltzTraP2 26.3.1", "known_error": "We have no test on magnets, whose masses depend strongly on the functional."}, "notes": ["A carrier's mass is the harmonic mean over directions.", "The distance to the next band is the least at one k-point, among the states within 0.1 eV of the edge.", "The masses are averaged over magnetic domains.", "Spin–orbit coupling on its heavy atoms can change the masses markedly.", "The moments are held in their order, which a real crystal may have lost at 300 K. Another order, even of nearly the same energy, can halve or double a heavy mass.", "The remaining notes are on the crystal's structure and ground state.", "Nearly all the compounds of Fr from which the hull is built are copies of like elements' compounds, so a missing competing phase is likelier than usual.", "The gap in r²SCAN+rVV10 is typically 20 to 30% too narrow, by our tests.", "r²SCAN+rVV10 can choose the wrong magnetic order, or give one to a crystal that really has none."], "values": {"electron_mass_mₑ": 0.5, "electron_masses_by_direction_mₑ": {"in the ab plane": 0.47, "along c": 0.59}, "electron_density_of_states_mass_mₑ": 0.99, "effective_density_of_conduction_states_at_300_K_per_cm3": 2.5e+19, "distance_to_the_next_conduction_band_of_its_spin_eV": 0.32, "hole_mass_mₑ": 1.4, "hole_masses_by_direction_mₑ": {"in the ab plane": 1.2, "along c": 2.3}, "hole_density_of_states_mass_mₑ": 2.9, "effective_density_of_valence_states_at_300_K_per_cm3": 1.3e+20, "distance_to_the_next_valence_band_of_its_spin_eV": 0.0}, "structure": {"cell": {"a": 4.12, "c": 24.533}, "sites": [["Fr", "3a", 0, 0, 0], ["Gd", "3b", 0, 0, 0.5], ["S", "6c", 0, 0, 0.2267]], "relaxed_in": "r²SCAN+rVV10", "starting_structure": "a guess, made by putting other elements into another crystal's structure, with its cell estimated from like compounds, by learned potentials and a fit to DFT's volumes"}, "ground_state": {"method": "r²SCAN+rVV10", "program": "dft", "energy_above_hull_meV_per_atom": 0, "magnetic_order": "antiferromagnetic"}, "notes_on_the_results": {"notes": ["The magnetic cell is twice as large as the crystal's primitive cell. That folds the bands, so the next band can be the same one, brought from another wavevector."]}, "run_times": {"this_property": ["r²SCAN+rVV10 single point with band energies, 6 runs (8 atoms, 196 k-points, spin-polarised): from 27 s (bands at 26 k-points) to 39 s (bands at 320 k-points) on 16 vCPUs, summing to 3.4 min.", "BoltzTraP2, band interpolation and Boltzmann transport (8 atoms, 10 bands, 614 irreducible k-points): 29 s on 4 vCPUs (Intel Xeon).", "Together these used 57 vCPU-minutes."]}}